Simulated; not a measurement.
{"property": "how strain changes a point defect's energies", "host": "polar Hf0.5Zr0.5O2 with its cations ordered", "formula": "HfZrO4", "defect": "Cu on a site of Hf", "symbol": "Cu_Hf", "method": "Plane-wave PAW DFT, in a supercell of 144 sites with one k-point away from Γ, Gaussian smearing of 0.01 eV and no symmetry, at 0 K and without vibrations, dispersion or spin–orbit coupling. Each charge starts from its own lowest site, structure and spin, which a search of many sites, rebonded shapes and random moves had found in r²SCAN and HSE06, without strain. HSE06 relaxed the atoms to 0.005 eV/Å without strain, and to 0.01 at each strain of the series. DD-r²SCAN and r²SCAN each moved the atoms again, without strain. Each method has its own lattice and elastic constants, and its cutoff's middle is 510 eV in HSE06, 570 eV in DD-r²SCAN and 570 eV in r²SCAN. DD-r²SCAN is a dielectric-dependent global hybrid on r²SCAN, whose 20.5% of exact exchange is the inverse of r²SCAN's optical permittivity. Each relaxed cell was searched for lower electronic states, with an open shell's net spin held. A strained one starts from the unstrained structure and magnetic order, so another form may come lower under strain. Dipoles come from the stress less the perfect supercell's, averaged over the defect's own symmetry. Charged formation energies have Kumagai and Oba's correction, with r²SCAN's static permittivity and its slope in the strain. Their dipoles take the band edge's own slope, in place of the program's estimated offset.", "known_error": "Against measurements, and as a share of their mean size, HSE06 missed the volumes of 12 dopants in Si, Ge, GaAs and diamond by 20% on average, the pressure shifts of 16 levels in Si, Ge, GaAs and InP by 19%, and the traceless dipoles of 6 defects in Si and diamond by 26%, with every clear sign right. Most of those levels' shifts are largely the band's own. No other host was checked, and so no oxide or nitride.", "definitions": "Strain and stress are positive in tension. The conventional cell's a lies along x and its b in the plane of x and y, and tensors are listed as xx, yy, zz, yz, xz and xy. The elastic dipole is minus the formation energy's slope in the strain, with the atoms' chemical potentials fixed. The relaxation volume is that energy's slope in the pressure, where 1 Å³ is 6.24 meV/GPa. It's the crystal's change of volume at a fixed number of sites. An atom's listed neighbours are only its nearest, and may leave out bonds that are over about a tenth longer. A charged defect's values depend on where its electrons go, and have the Fermi level tied to the valence band's top unless they name the conduction band. Where a strain splits either edge, dipoles and slopes take its mean, while the series takes the highest valence state and the lowest conduction one. Under biaxial strain the crystal is a film on the named plane with a free face, and under uniaxial stress a bar along the named direction with free sides, both by linear elasticity. The values hold only for the printed form and its copies under the host's symmetry. Any form on an unlike site or along an unlike bond wasn't strained, though it can lie close in energy and have slopes of the other sign.", "notes": ["By the search it can also take the charge 0 and +2, at which it wasn't strained.", "All the methods share a supercell and k-point that needn't have the host's symmetry. Where an unpaired electron has nearly equal orbitals to choose from, that can pick one or turn the dipole."], "host_crystal": {"space_group": "Pc", "a_b_c_Å": {"HSE06": [5.256, 5.046, 5.072], "DD-r²SCAN": [5.242, 5.034, 5.059], "r²SCAN": [5.265, 5.051, 5.078]}, "β_in_HSE06_degrees": 90.2, "volume_per_atom_Å3": {"HSE06": 11.21, "DD-r²SCAN": 11.13, "r²SCAN": 11.25}, "bulk_modulus_GPa": {"HSE06": 215, "DD-r²SCAN": 227, "r²SCAN": 214}, "elastic_constants_in_HSE06_GPa": {"C11": 370, "C12": 141, "C13": 105, "C22": 415, "C23": 132, "C25": 3, "C33": 406, "C35": 3, "C44": 95, "C46": -2, "C55": 88, "C66": 130}, "band_gap_eV": {"HSE06": 5.63, "DD-r²SCAN": 6.36, "r²SCAN": 4.47}, "gap_under_pressure_meV_per_GPa": {"HSE06": 10.9, "DD-r²SCAN": 13.5, "r²SCAN": 13.0}, "dipole_to_add_per_unit_charge_for_the_conduction_band_in_HSE06_eV": [-0.3, 3.6, 4.3, 0.0, 0.6, 0.0]}, "states": [{"charge": -1, "net_spin_μB": 2, "structure_in_HSE06": {"point_group_within_0.04_Å": "1", "in_words": "One Cu has 5 O at 1.92 to 2.08 Å, and lies 0.32 Å from a site of Hf, which in the perfect crystal has 7 neighbours at a mean 2.15 Å. The largest moments, in μB, are 1.04 on Cu, 0.24 on O, 0.15 on O and 0.15 on O.", "nearest_atoms_Å": ["Cu 0.00 0.00 0.00", "O 0.39 0.85 1.68", "O -0.99 1.47 -0.89", "O 1.57 0.83 -0.91", "O -1.49 -1.08 0.95", "O 1.11 -1.45 1.00"]}, "Bader_charges_and_volumes_in_HSE06": "Cu +1.50 e and 8.4 Å³; the perfect host's Hf +2.78 e and 9.7 Å³; the perfect host's O -1.38 e and 11.9 Å³; the perfect host's Zr +2.74 e and 9.8 Å³", "elastic_dipole_eV": {"HSE06": [-2.6, -1.8, -0.5, 3.9, 1.5, 0.4], "DD-r²SCAN": [-3.1, -2.3, -1.0, 4.0, 1.6, 0.3], "r²SCAN": [-2.3, -1.4, -0.2, 3.5, 1.4, 0.7]}, "relaxation_volume_Å3": {"HSE06": -1.2, "DD-r²SCAN": -1.5, "r²SCAN": -1.0}, "relaxation_volume_with_the_Fermi_level_at_the_conduction_band_Å3": {"HSE06": -3.0, "DD-r²SCAN": -3.7, "r²SCAN": -3.1}, "slopes_of_the_formation_energy": {"meV_per_%_of_biaxial_strain": {"(0 0 1)": {"HSE06": 40, "DD-r²SCAN": 49, "r²SCAN": 36}}, "meV_per_%_of_strain_under_uniaxial_stress": {"[1 0 0]": {"HSE06": 20, "DD-r²SCAN": 22, "r²SCAN": 18}}}}, {"charge": -2, "net_spin_μB": 1, "structure_in_HSE06": {"point_group_within_0.04_Å": "1", "in_words": "One Cu has 5 O at 1.98 to 2.21 Å, and lies 0.25 Å from a site of Hf, which in the perfect crystal has 7 neighbours at a mean 2.15 Å. The host's other largest moves are O by 0.35 Å. The largest moments, in μB, are 0.77 on Cu.", "nearest_atoms_Å": ["Cu 0.00 0.00 0.00", "O -0.97 1.50 -0.87", "O 1.64 0.83 -0.88", "O -1.47 -1.11 1.02", "O 1.18 -1.49 1.07", "O 0.48 0.84 1.98"]}, "Bader_charges_and_volumes_in_HSE06": "Cu +1.32 e and 9.4 Å³", "elastic_dipole_eV": {"HSE06": [-1.9, 2.7, 5.7, 3.7, 1.7, -0.3], "DD-r²SCAN": [-2.0, 2.4, 5.5, 3.8, 1.7, -0.5], "r²SCAN": [-2.4, 1.8, 5.4, 3.8, 1.6, -0.5]}, "relaxation_volume_Å3": {"HSE06": 1.5, "DD-r²SCAN": 1.3, "r²SCAN": 1.1}, "relaxation_volume_with_the_Fermi_level_at_the_conduction_band_Å3": {"HSE06": -2.0, "DD-r²SCAN": -3.0, "r²SCAN": -3.0}, "slopes_of_the_formation_energy": {"meV_per_%_of_biaxial_strain": {"(0 0 1)": {"HSE06": 25, "DD-r²SCAN": 29, "r²SCAN": 38}}, "meV_per_%_of_strain_under_uniaxial_stress": {"[1 0 0]": {"HSE06": 35, "DD-r²SCAN": 36, "r²SCAN": 38}}}}, {"charge": -3, "net_spin_μB": 0, "structure_in_HSE06": {"point_group_within_0.1_Å": "1", "in_words": "One Cu has 2 O at 1.96 to 2.00 Å and 1 O at 2.15 Å, and lies 0.70 Å from a site of Hf, which in the perfect crystal has 7 neighbours at a mean 2.15 Å. The host's other largest moves are O by 0.47 Å.", "nearest_atoms_Å": ["Cu 0.00 0.00 0.00", "O -1.07 1.14 -1.19", "O 0.41 0.33 1.92", "O 1.73 0.48 -1.18"]}, "Bader_charges_and_volumes_in_HSE06": "Cu +0.75 e and 12.0 Å³", "elastic_dipole_eV": {"HSE06": [4.7, 14.5, 16.4, -0.6, 0.7, -1.4], "DD-r²SCAN": [4.6, 14.6, 15.8, -0.3, 0.6, -1.4], "r²SCAN": [4.5, 13.5, 16.2, -0.7, 0.5, -1.5]}, "relaxation_volume_Å3": {"HSE06": 8.5, "DD-r²SCAN": 8.1, "r²SCAN": 8.4}, "relaxation_volume_with_the_Fermi_level_at_the_conduction_band_Å3": {"HSE06": 3.3, "DD-r²SCAN": 1.6, "r²SCAN": 2.1}, "slopes_of_the_formation_energy": {"meV_per_%_of_biaxial_strain": {"(0 0 1)": {"HSE06": -97, "DD-r²SCAN": -97, "r²SCAN": -83}}, "meV_per_%_of_strain_under_uniaxial_stress": {"[1 0 0]": {"HSE06": 21, "DD-r²SCAN": 25, "r²SCAN": 24}}}}], "levels": [{"transition": "(-1/-2)", "above_the_valence_band_eV": {"HSE06": 1.42, "DD-r²SCAN": 1.88, "r²SCAN": 1.25}, "growth_of_its_distance_from_the_valence_band_meV_per_GPa": {"HSE06": 17, "DD-r²SCAN": 18, "r²SCAN": 13}, "growth_of_its_distance_from_the_conduction_band_meV_per_GPa": {"HSE06": -6, "DD-r²SCAN": -4, "r²SCAN": 0}}, {"transition": "(-2/-3)", "above_the_valence_band_eV": {"HSE06": 3.98, "DD-r²SCAN": 4.62, "r²SCAN": 3.07}, "growth_of_its_distance_from_the_valence_band_meV_per_GPa": {"HSE06": 44, "DD-r²SCAN": 42, "r²SCAN": 45}, "growth_of_its_distance_from_the_conduction_band_meV_per_GPa": {"HSE06": -33, "DD-r²SCAN": -29, "r²SCAN": -32}}], "agreement_of_the_methods": "Each of the defect's volumes and slopes has 3 methods. Of the 16 that aren't close to zero, they agree on every sign, and their range is a median 21% of the largest size. They agree on the order of the charges' volumes.", "series_in_HSE06": {"hydrostatic_pressure": {"volume_change_%": [-1.5, 0.0, 1.5], "pressure_GPa": [3.38, 0.0, -3.06], "band_gap_eV": [5.668, 5.627, 5.598], "charge_-1": {"change_in_formation_energy_meV": [-28, 0, 22], "mean_distance_from_Cu_to_its_5_nearest_O_Å": [1.999, 2.01, 2.022]}, "charge_-2": {"change_in_formation_energy_meV": [28, 0, -30], "mean_distance_from_Cu_to_its_5_nearest_O_Å": [2.091, 2.101, 2.112]}, "charge_-3": {"change_in_formation_energy_meV": [168, 0, -168], "mean_distance_from_Cu_to_its_3_nearest_O_Å": [2.063, 2.035, 2.017]}, "(-1/-2)_above_the_valence_band_eV": [1.48, 1.423, 1.371], "(-2/-3)_above_the_valence_band_eV": [4.122, 3.982, 3.844]}, "biaxial_strain_on_(0 0 1)": {"strain_%": [-2.0, -1.0, 0.0, 1.0, 2.0], "stress_GPa": [-10.21, -4.89, 0.0, 4.36, 8.01], "volume_change_per_unit_strain": 1.42, "band_gap_eV": [5.648, 5.638, 5.627, 5.625, 5.643], "rise_of_the_valence_top_beyond_its_mean_slope_meV": [0, -1, 0, -4, -19], "charge_-1": {"change_in_formation_energy_meV": [-133, -52, 0, 29, 40], "mean_distance_from_Cu_to_its_5_nearest_O_Å": [1.984, 1.997, 2.01, 2.025, 2.042]}, "charge_-2": {"change_in_formation_energy_meV": [-111, -36, 0, 15, 20], "mean_distance_from_Cu_to_its_5_nearest_O_Å": [2.082, 2.091, 2.101, 2.112, 2.126]}, "charge_-3": {"change_in_formation_energy_meV": [107, 79, 0, -103, -204], "mean_distance_from_Cu_to_its_3_nearest_O_Å": [2.041, 2.041, 2.035, 2.021, 2.003]}, "(-1/-2)_above_the_valence_band_eV": [1.445, 1.439, 1.423, 1.409, 1.404], "(-2/-3)_above_the_valence_band_eV": [4.2, 4.097, 3.982, 3.864, 3.758]}, "uniaxial_stress_along_[1 0 0]": {"strain_%": [-1.0, 0.0, 1.0], "stress_GPa": [-3.24, 0.0, 2.98], "volume_change_per_unit_strain": 0.55, "band_gap_eV": [5.607, 5.627, 5.648], "charge_-1": {"change_in_formation_energy_meV": [-25, 0, 13], "mean_distance_from_Cu_to_its_5_nearest_O_Å": [2.006, 2.01, 2.015]}, "charge_-2": {"change_in_formation_energy_meV": [-39, 0, 30], "mean_distance_from_Cu_to_its_5_nearest_O_Å": [2.099, 2.101, 2.104]}, "charge_-3": {"change_in_formation_energy_meV": [-29, 0, 15], "mean_distance_from_Cu_to_its_3_nearest_O_Å": [2.048, 2.035, 2.03]}, "(-1/-2)_above_the_valence_band_eV": [1.409, 1.423, 1.44], "(-2/-3)_above_the_valence_band_eV": [3.992, 3.982, 3.966]}}, "run_times": ["HSE06 relaxation and search for lower states of the perfect supercell, in the DFT code (144 atoms): 38 s on one H100.", "HSE06 relaxation and search for lower states, in the DFT code, 3 runs (144 atoms): 46 to 52 s each on one H200.", "HSE06 relaxations and searches for lower states under strain of the perfect supercell, in the DFT code, 2 runs (144 atoms): 71 to 140 s each on one H200.", "HSE06 relaxations and searches for lower states under strain of the perfect supercell, in the DFT code (144 atoms): 72 s on one H100.", "HSE06 relaxations and searches for lower states under strain, in the DFT code, 3 runs (144 atoms): 264 to 321 s each on one H200.", "DD-r²SCAN relaxation and search for lower states of the perfect supercell, in the DFT code (144 atoms): 51 s on one H100.", "DD-r²SCAN relaxation and search for lower states, in the DFT code, 3 runs (144 atoms): 49 to 61 s each on one H200.", "r²SCAN relaxation and search for lower states of the perfect supercell, in the DFT code (144 atoms): 185 s on 8 vCPUs (AMD EPYC).", "r²SCAN relaxation and search for lower states, in the DFT code, 3 runs (144 atoms): 380 to 465 s each on 8 vCPUs (AMD EPYC)."]}